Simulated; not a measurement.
{"formula": "La2Mg3Cu9", "space_group": "C222", "property": "Bader charges", "method": {"name": "r²SCAN, with Bader's analysis of the density", "program": "our DFT code", "known_error": "In our tests on over 100 crystals, our DFT code's and VASP's mean charges of an element differed by 0.01 e in the median, and by about 0.3 e at most, in perchlorates, where our DFT code's match a calculation with all the electrons."}, "notes": ["Sites are numbered by element in the order of the structure's list, and are given only where an element's atoms differ by 0.05 e or more.", "A Bader charge is not an oxidation state: in a salt it's usually smaller, and in an alloy it also counts how the atoms share the space.", "Our own script averages the atoms' charges, and gives any maximum of the density on a bond between two like atoms of a non-metal or metalloid to those atoms.", "Electrons between the atoms, as in an electride, count as an atom's unless the density has a maximum there."], "structure": {"cell": {"a": 5.294, "b": 9.385, "c": 9.351}, "sites": [["La", "4k", 0.25, 0.25, 0.746], ["Mg", "2a", 0, 0, 0], ["Mg", "2b", 0, 0.5, 0], ["Mg", "2c", 0.5, 0, 0.5], ["Cu", "2d", 0, 0, 0.5], ["Cu", "4k", 0.25, 0.25, 0.0673], ["Cu", "4k", 0.25, 0.25, 0.4381], ["Cu", "8l", 0.2328, 0.0639, 0.2561]], "relaxed_in": "r²SCAN", "starting_structure": "a guess, made by putting other elements into another crystal's structure, and relaxing or resizing it with learned potentials"}, "values": {"mean_charges_e": {"La": 1.4, "Mg": 1.5, "Cu": -0.81}, "charges_of_unlike_sites_e": {"Mg1": 1.49, "Mg2": 1.48, "Mg3": 1.53, "Cu1": -0.43, "Cu2": -1.11, "Cu3": -0.64, "Cu4": -0.85}, "mean_basin_volumes_Å3": {"La": 21.2, "Mg": 6.2, "Cu": 19.0}}, "ground_state": {"method": "r²SCAN", "program": "our DFT code", "energy_above_hull_meV_per_atom": 38, "magnetic_order": "none"}, "run_times": {"this_property": ["Our DFT code, r²SCAN single point with Bader charges (14 atoms, 384 k-points): 50 s on 16 vCPUs (Intel Xeon)."]}}